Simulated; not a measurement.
{"material": "C2 BaTi₂O₅(10-1) on P-4m2 AlGaAs₂(100) [zincblende (110)]", "family": "junctions of semiconductors and insulators", "design": {"substrate": "AlGaAs2", "film": "BaTi2O5", "fit": 1}, "method": "One abrupt interface between two stoichiometric slabs in vacuum, at 0 K, with the film strained to the substrate. Indices are on the axes of each space group's standard setting. Each crystal was relaxed beforehand in r²SCAN+rVV10 in VASP. The learned potential PET-MAD ranked its faces and endings, and with D3 chose the arrangement, and but for magnetic metals and some other magnets set the film's thinning and inner displacements and each slab's far face, which DFT holds as they are. r²SCAN+rVV10 in our DFT code (PAW, 480 eV, dipole correction) relaxed up to 6 Å on each side of the interface, and the same atoms of each slab alone, for up to three pairs of endings. The values are those of the pair with the highest work of separation less the cost of its two cuts, which is the potential's less what the bare slabs gain in DFT. Band edges are those of the unstrained bulk crystals in HSE06, plus any spin–orbit shift from r²SCAN in VASP, lined up by the atoms' potentials in each slab's middle, and followed to the interface along any field there.", "check_against_measurements": {"summary": "The valence offsets were compared with published measurements on 103 pairs, whatever face was measured, and the conduction offsets on 40, many of them derived from measured gaps. They were 0.91 and 0.93 eV off (root mean square). Half of the valence offsets were within 0.38 eV, but 19 missed by over 1 eV, and the worst by 3.9 eV. Sorted afterwards, those with a face that is said to be made neutral by a partly filled plane, or with a warning of a field, did no better than predicting no change, and those with a gap of over 6 eV were about 1.2 eV off. The work and the dipole are unchecked. About a fifth of the library was added after this comparison: most of its magnets, ordered alloys and semimetals, every crystal of over 24 atoms, and those with Pr, Nd or a noble gas.", "properties": {"valence offset": {"bar": "missed, with a mean error in a change of 0.92 eV, against a bar of 0.35 and 1.76 for predicting no change", "least_change_taken_as_resolved": "0.95 eV"}, "conduction offset": {"bar": "missed, with a mean error in a change of 0.70 eV, against a bar of 0.35 and 1.42 for predicting no change", "least_change_taken_as_resolved": "0.95 eV"}}}, "known_limit": "Our DFT code often warns that a k-mesh, which is shifted off Γ, lacks the crystal's symmetry. For 107 bulk crystals with that warning, the HSE06 gaps were within 0.1 eV of VASP's. Its effect on the slabs is untested.", "warnings": ["Under this face, AlGaAs₂'s ordered cell has planes with unlike shares of Ga and Al, where a random alloy's are alike. So its bare levels and the values belong to this ordering and ending, and needn't be the alloy's.", "AlGaAs₂ is a small ordered cell, which stands for a crystal whose mixed atoms are usually disordered. Its gap and band edges may differ from a random one's by a few tenths of an eV.", "Nothing tests how far the two crystals would react in time, or whether this interface could be grown. Other faces, endings or oxygen contents can give very different values."], "caution": "Some of these results are doubtful; see the notes after them.", "substrate": {"formula": "AlGaAs2", "space_group": "P-4m2", "lattice_lengths_A": [3.996, 3.996, 5.672], "face": "(100)", "cells_in_the_ending": 1, "outer_planes_before_relaxing": "AlAs, GaAs at 2.0 Å", "on_the_relaxed_bare_face": "each element's outermost atom lies at a depth of 0.0 Å for As, 0.7 Å for Al and 2.2 Å for Ga", "hse06_gap_eV": 1.75, "r2scan_rvv10_gap_without_spin_orbit_coupling_eV": 1.46, "spin_orbit_coupling_included": true, "bare_ionisation_energy_eV": 5.41, "bare_electron_affinity_eV": 3.66}, "film": {"formula": "BaTi2O5", "space_group": "C2", "lattice_lengths_A": [16.893, 3.917, 9.405], "face": "(10-1)", "cells_in_the_ending": 1, "outer_planes_before_relaxing": "O, BaTi₂O₄ at 1.4 Å, BaTiO₃ at 2.7 Å, TiO₂ at 3.1 Å (the cut goes through a plane of BaTi₂O₅, and leaves it partly filled, with O)", "on_the_relaxed_bare_face": "each element's outermost atom lies at a depth of 0.0 Å for O, 1.2 Å for Ti and 1.5 Å for Ba", "note": "The lattice lengths are the unstrained crystal's, and the bare levels the strained film's.", "hse06_gap_eV": 3.57, "r2scan_rvv10_gap_without_spin_orbit_coupling_eV": 2.47, "spin_orbit_coupling_included": true, "bare_ionisation_energy_eV": 7.44, "bare_electron_affinity_eV": 3.87}, "fit": "1 cell of BaTi₂O₅(10-1) on 3 of AlGaAs₂(100), with [010] along [010], in 68.0 Å² and 192 atoms; the film is strained by +2.0% and −2.1% in the plane and −0.1% along its normal", "values": {"valence_offset_eV": -2.93, "conduction_offset_eV": -1.11, "work_of_separation_J_per_m2": 1.33, "shortest_distance_across_A": 1.81, "interface_dipole_eV": -0.91, "alignment": "staggered (type II), with the lower conduction edge in BaTi₂O₅ and the higher valence edge in AlGaAs₂"}, "standard_errors": {}, "definitions": {"valence_offset_eV": "The film's valence edge less the substrate's.", "conduction_offset_eV": "The film's conduction edge less the substrate's.", "work_of_separation_J_per_m2": "The energy to part the interface into two relaxed slabs, with the film still strained.", "shortest_distance_across_A": "The shortest distance between an atom of the substrate and one of the film.", "interface_dipole_eV": "How far joining raises the film's levels against the substrate's, from where a common vacuum level puts them."}, "search": ["the learned potential PET-MAD, with D3's dispersion, relaxed 96 placings of 6 pairs of endings, and has a work of separation of 1.39 J/m² for this one", "AlGaAs₂ ends, before relaxing and in one cell of its face, in AlAs, GaAs at 2.0 Å", "BaTi₂O₅ ends, before relaxing and in one cell of its face, in O, BaTi₂O₄ at 1.4 Å, BaTiO₃ at 2.7 Å, TiO₂ at 3.1 Å (the cut goes through a plane of BaTi₂O₅, and leaves it partly filled, with O)", "AlGaAs₂'s indices are on its ordered cell's axes, and its (100) is the (110) face of its parent zincblende", "BaTi₂O₅ is chiral, and the search may have laid it in either hand"], "other_endings": ["in the same DFT with BaTi₂O₅ ending in TiO₂, BaTi₂O₅ at 1.5 Å, BaTiO₃ at 2.8 Å (the cut goes through a plane of BaTi₂O₅, and leaves it partly filled, with TiO₂), which ranks 0.09 J/m² behind: valence offset −2.94 eV, conduction offset −1.12 eV, dipole −1.37 eV and work of separation 1.40 J/m², with a bare ionisation energy of 6.99 eV for BaTi₂O₅ and O–Al nearest across (its joined cell's furthest atom, of O, moved 1.05 Å; less sure, for a field in a slab)", "in the same DFT with BaTi₂O₅ ending in BaTiO₃, BaTiO₃ at 1.4 Å, TiO₂ at 1.7 Å, BaTi₂O₅ at 3.0 Å (the cut goes through a plane of BaTi₂O₅, and leaves it partly filled, with BaTiO₃), which ranks 0.29 J/m² behind: valence offset −2.17 eV, conduction offset −0.35 eV, dipole −1.79 eV and work of separation 1.20 J/m², with a bare ionisation energy of 5.79 eV for BaTi₂O₅ and O–Al nearest across (its joined cell's furthest atom, of Al, moved 0.78 Å)"], "bonding": "shortest distance across 1.81 Å (O–Al, the film's atom first); contacts within 1.17 times their covalent radii and 0.7 Å of both atoms' shortest: O–Al 4.4 per nm² at 1.81–1.94 Å, Ti–As 2.9 per nm² at 2.67 Å, Ba–As 1.5 per nm² at 3.37 Å", "structure": {"cell_A": [[3.996, 0.0, 0.0], [0.0, 17.016, 0.0], [0.0, 0.0, 60.48]], "symbols": "Ga As Al As Ga As Al As Ga As Al As Ga As Al As Ga As Al As Ga As Al As Ga As Al As Ga As Al As Ga As Al As Ga As Al As Ga As Al As Ga As Al As Ga As Al As Ga As Al As Ga As Al As Ga As Al As Ga As Al As Ga As Al As O O Ti O Ti O O Ba O Ti O Ba O O Ti O Ba O O Ti O Ti O O O O Ti O Ti O O Ba O Ti O Ba O O Ti O Ba O O Ti O Ti O O O O Ti O Ti O O Ba O Ti O Ba O O Ti O Ba O O Ti O Ti O O O O Ti O Ti O O Ba O Ti O Ba O O Ti O Ba O O Ti O Ti O O O O Ti O Ti O O Ba O Ti O Ba O O Ti O Ba O O Ti O Ti O O", "substrate_atoms": 72, "positions_from_the_learned_potential_A": [[3.99, 16.6, 7.78], [1.99, 4.08, 7.09], [2.0, 2.85, 9.22], [3.99, 1.43, 9.34], [0.0, 17.0, 11.34], [2.0, 4.22, 11.3], [2.0, 2.84, 13.32], [0.0, 1.42, 13.32], [0.0, 0.0, 15.32], [2.0, 4.25, 15.32], [2.0, 2.84, 17.31], [0.0, 1.42, 17.31], [0.0, 0.0, 19.31], [2.0, 4.25, 19.31], [2.0, 2.84, 21.31], [0.0, 1.42, 21.31], [0.0, 0.0, 23.31], [2.0, 4.25, 23.31], [2.0, 2.83, 25.38], [0.01, 1.38, 25.37], [0.02, 16.9, 27.4], [2.0, 4.3, 27.39], [1.65, 3.0, 29.47], [3.79, 1.38, 29.29], [3.99, 5.25, 7.78], [1.99, 9.75, 7.09], [2.0, 8.52, 9.22], [3.99, 7.1, 9.34], [0.0, 5.65, 11.34], [2.0, 9.89, 11.3], [2.0, 8.51, 13.32], [0.0, 7.09, 13.32], [0.0, 5.67, 15.32], [2.0, 9.92, 15.32], [2.0, 8.51, 17.31], [0.0, 7.09, 17.31], [0.0, 5.67, 19.31], [2.0, 9.92, 19.31], [2.0, 8.51, 21.31], [0.0, 7.09, 21.31], [0.0, 5.67, 23.31], [2.0, 9.92, 23.31], [1.99, 8.44, 25.2], [3.98, 7.07, 25.29], [0.01, 5.7, 27.34], [2.0, 10.03, 27.0], [1.98, 8.43, 28.69], [3.98, 7.29, 29.33], [3.99, 10.93, 7.78], [1.99, 15.43, 7.09], [2.0, 14.19, 9.22], [3.99, 12.78, 9.34], [0.0, 11.33, 11.34], [2.0, 15.56, 11.3], [2.0, 14.18, 13.32], [0.0, 12.76, 13.32], [0.0, 11.34, 15.32], [2.0, 15.59, 15.32], [2.0, 14.18, 17.31], [0.0, 12.76, 17.31], [0.0, 11.34, 19.31], [2.0, 15.59, 19.31], [2.0, 14.18, 21.31], [0.0, 12.76, 21.31], [0.0, 11.34, 23.31], [2.0, 15.59, 23.31], [1.99, 14.24, 25.37], [3.99, 12.84, 25.22], [0.01, 11.44, 27.19], [2.01, 15.45, 27.53], [2.01, 13.63, 29.38], [0.01, 12.26, 29.37], [0.07, 9.95, 53.39], [2.15, 11.88, 52.52], [3.86, 11.46, 52.19], [2.03, 16.98, 52.45], [0.01, 8.69, 52.15], [2.02, 8.24, 52.11], [2.02, 2.86, 51.9], [2.02, 14.58, 51.87], [3.93, 10.05, 50.93], [2.03, 1.2, 51.28], [0.03, 7.04, 50.9], [0.01, 3.96, 50.72], [0.1, 12.75, 50.8], [0.03, 1.19, 50.67], [2.0, 7.17, 50.44], [0.04, 15.41, 50.46], [1.96, 10.98, 49.3], [2.05, 5.62, 49.41], [2.03, 0.18, 49.32], [0.11, 16.86, 49.35], [1.99, 8.32, 49.19], [3.88, 13.98, 49.12], [2.1, 13.82, 49.17], [2.02, 2.92, 49.04], [0.03, 15.48, 47.91], [0.07, 4.56, 47.82], [1.85, 4.48, 47.83], [0.0, 10.06, 47.75], [2.06, 1.64, 47.75], [0.04, 1.2, 47.74], [0.07, 12.71, 47.65], [3.97, 7.4, 47.55], [2.02, 2.96, 46.53], [0.03, 11.23, 46.51], [2.03, 0.08, 46.38], [2.0, 14.17, 46.27], [2.04, 5.66, 46.27], [2.03, 11.24, 46.17], [0.02, 0.09, 46.04], [2.02, 8.37, 46.01], [3.98, 3.89, 44.95], [0.05, 15.6, 44.91], [0.03, 10.11, 44.82], [2.05, 9.68, 44.81], [0.01, 1.22, 44.75], [1.87, 6.83, 44.74], [0.07, 6.79, 44.72], [0.02, 12.84, 44.67], [2.02, 8.47, 43.42], [2.07, 14.52, 43.38], [3.87, 14.48, 43.36], [2.01, 3.08, 43.35], [0.05, 11.63, 43.29], [2.03, 11.2, 43.28], [2.05, 5.71, 43.19], [1.98, 0.41, 43.15], [0.02, 12.94, 42.08], [2.02, 4.2, 42.06], [0.03, 10.07, 41.93], [3.99, 7.14, 41.83], [0.04, 15.65, 41.83], [0.03, 4.21, 41.72], [2.02, 10.08, 41.59], [0.02, 1.34, 41.56], [1.98, 13.88, 40.5], [2.05, 8.57, 40.47], [2.03, 3.08, 40.37], [0.05, 2.65, 40.36], [2.01, 11.21, 40.3], [3.86, 16.81, 40.29], [2.07, 16.78, 40.27], [2.02, 5.82, 40.23], [0.02, 1.44, 38.97], [0.07, 7.49, 38.93], [1.87, 7.46, 38.91], [0.01, 13.06, 38.9], [2.04, 4.61, 38.85], [0.03, 4.17, 38.83], [0.05, 15.7, 38.74], [3.98, 10.39, 38.7], [2.02, 5.92, 37.64], [0.03, 14.19, 37.61], [2.03, 3.04, 37.48], [2.0, 0.12, 37.38], [2.04, 8.62, 37.38], [2.03, 14.2, 37.27], [0.02, 3.05, 37.14], [2.02, 11.33, 37.12], [0.01, 6.87, 36.15], [0.04, 1.55, 35.99], [0.03, 13.09, 35.9], [2.06, 12.65, 35.91], [0.01, 4.23, 35.9], [1.87, 9.8, 35.83], [0.09, 9.72, 35.8], [0.01, 15.81, 35.73], [2.03, 11.39, 34.6], [2.06, 0.45, 34.46], [3.83, 0.33, 34.52], [2.04, 5.98, 34.53], [0.07, 14.5, 34.32], [2.02, 14.12, 34.3], [2.08, 8.69, 34.19], [1.97, 3.36, 34.37], [3.99, 15.9, 33.16], [2.09, 7.09, 33.24], [0.03, 13.11, 32.95], [0.03, 10.25, 32.93], [0.03, 1.56, 32.94], [0.09, 7.19, 32.78], [2.04, 13.07, 32.47], [3.97, 4.28, 32.71], [1.94, 16.82, 31.66], [2.03, 11.47, 31.86], [2.07, 5.98, 31.59], [0.22, 5.65, 31.46], [2.02, 14.26, 31.07], [3.87, 2.78, 31.56], [2.01, 2.72, 31.31], [0.35, 4.23, 30.21]], "relaxed_positions_A": [[3.99, 16.6, 7.78], [1.99, 4.08, 7.09], [2.0, 2.85, 9.22], [3.99, 1.43, 9.34], [0.0, 17.0, 11.34], [2.0, 4.22, 11.3], [2.0, 2.84, 13.32], [0.0, 1.42, 13.32], [0.0, 0.0, 15.32], [2.0, 4.25, 15.32], [2.0, 2.84, 17.31], [0.0, 1.42, 17.31], [0.0, 0.0, 19.31], [2.0, 4.25, 19.31], [2.0, 2.84, 21.31], [0.0, 1.42, 21.31], [0.0, 0.0, 23.31], [2.0, 4.25, 23.31], [2.0, 2.83, 25.36], [0.0, 1.38, 25.37], [-0.0, 16.9, 27.37], [2.0, 4.29, 27.4], [1.68, 2.99, 29.49], [3.82, 1.36, 29.33], [3.99, 5.25, 7.78], [1.99, 9.75, 7.09], [2.0, 8.52, 9.22], [3.99, 7.1, 9.34], [0.0, 5.65, 11.34], [2.0, 9.89, 11.3], [2.0, 8.51, 13.32], [0.0, 7.09, 13.32], [0.0, 5.67, 15.32], [2.0, 9.92, 15.32], [2.0, 8.51, 17.31], [0.0, 7.09, 17.31], [0.0, 5.67, 19.31], [2.0, 9.92, 19.31], [2.0, 8.51, 21.31], [0.0, 7.09, 21.31], [0.0, 5.67, 23.31], [2.0, 9.92, 23.31], [1.99, 8.44, 25.21], [3.98, 7.06, 25.3], [0.01, 5.7, 27.34], [2.0, 10.04, 27.01], [1.96, 8.46, 28.74], [3.96, 7.29, 29.34], [3.99, 10.93, 7.78], [1.99, 15.43, 7.09], [2.0, 14.19, 9.22], [3.99, 12.78, 9.34], [0.0, 11.33, 11.34], [2.0, 15.56, 11.3], [2.0, 14.18, 13.32], [0.0, 12.76, 13.32], [0.0, 11.34, 15.32], [2.0, 15.59, 15.32], [2.0, 14.18, 17.31], [0.0, 12.76, 17.31], [0.0, 11.34, 19.31], [2.0, 15.59, 19.31], [2.0, 14.18, 21.31], [0.0, 12.76, 21.31], [0.0, 11.34, 23.31], [2.0, 15.59, 23.31], [1.99, 14.24, 25.37], [3.99, 12.84, 25.23], [0.0, 11.44, 27.19], [2.0, 15.46, 27.54], [2.01, 13.64, 29.39], [0.01, 12.27, 29.37], [0.08, 9.94, 53.42], [2.16, 11.86, 52.55], [3.87, 11.45, 52.22], [2.04, 16.97, 52.48], [0.02, 8.68, 52.18], [2.03, 8.23, 52.14], [2.03, 2.85, 51.93], [2.03, 14.57, 51.9], [3.93, 10.04, 50.96], [2.04, 1.19, 51.31], [0.03, 7.03, 50.93], [0.02, 3.94, 50.75], [0.11, 12.74, 50.83], [0.03, 1.17, 50.7], [2.01, 7.16, 50.47], [0.05, 15.4, 50.49], [1.96, 10.97, 49.33], [2.05, 5.61, 49.44], [2.03, 0.16, 49.35], [0.11, 16.85, 49.38], [2.0, 8.31, 49.22], [3.89, 13.96, 49.15], [2.1, 13.81, 49.2], [2.03, 2.9, 49.07], [0.03, 15.47, 47.94], [0.08, 4.55, 47.85], [1.86, 4.47, 47.86], [0.01, 10.04, 47.78], [2.07, 1.63, 47.78], [0.04, 1.19, 47.77], [0.08, 12.7, 47.68], [3.98, 7.39, 47.58], [2.03, 2.94, 46.56], [0.03, 11.22, 46.54], [2.03, 0.07, 46.41], [2.0, 14.16, 46.3], [2.04, 5.65, 46.3], [2.03, 11.23, 46.19], [0.03, 0.08, 46.07], [2.02, 8.35, 46.04], [3.99, 3.88, 44.98], [0.06, 15.59, 44.94], [0.04, 10.1, 44.85], [2.05, 9.66, 44.83], [0.01, 1.21, 44.78], [1.87, 6.82, 44.77], [0.08, 6.78, 44.75], [0.03, 12.83, 44.7], [2.02, 8.46, 43.45], [2.07, 14.51, 43.41], [3.87, 14.47, 43.39], [2.01, 3.06, 43.38], [0.05, 11.62, 43.32], [2.04, 11.19, 43.31], [2.06, 5.7, 43.22], [1.99, 0.4, 43.18], [0.03, 12.93, 42.11], [2.03, 4.19, 42.09], [0.03, 10.06, 41.96], [4.0, 7.13, 41.85], [0.05, 15.64, 41.85], [0.03, 4.2, 41.75], [2.03, 10.07, 41.62], [0.03, 1.33, 41.59], [1.99, 13.87, 40.53], [2.05, 8.56, 40.5], [2.04, 3.07, 40.4], [0.06, 2.64, 40.39], [2.01, 11.19, 40.33], [3.87, 16.8, 40.32], [2.07, 16.77, 40.3], [2.02, 5.81, 40.26], [0.02, 1.43, 39.0], [0.08, 7.48, 38.96], [1.87, 7.44, 38.94], [0.02, 13.05, 38.93], [2.05, 4.59, 38.87], [0.04, 4.16, 38.86], [0.06, 15.69, 38.77], [3.99, 10.38, 38.73], [2.03, 5.9, 37.67], [0.03, 14.18, 37.64], [2.03, 3.03, 37.51], [2.0, 0.1, 37.41], [2.04, 8.61, 37.41], [2.03, 14.19, 37.3], [0.03, 3.04, 37.17], [2.02, 11.31, 37.15], [0.01, 6.86, 36.14], [0.05, 1.54, 36.05], [0.04, 13.08, 35.94], [2.06, 12.64, 35.94], [0.01, 4.22, 35.93], [1.88, 9.79, 35.85], [0.1, 9.71, 35.83], [0.02, 15.8, 35.76], [2.04, 11.37, 34.63], [2.06, 0.46, 34.51], [3.84, 0.35, 34.54], [2.04, 5.99, 34.55], [0.07, 14.51, 34.35], [2.03, 14.11, 34.35], [2.08, 8.69, 34.22], [1.97, 3.37, 34.35], [4.0, 15.91, 33.2], [2.09, 7.09, 33.26], [0.03, 13.12, 32.99], [0.03, 10.26, 32.96], [0.03, 1.59, 32.98], [0.1, 7.2, 32.82], [2.04, 13.09, 32.48], [3.95, 4.3, 32.72], [1.94, 16.83, 31.67], [2.03, 11.48, 31.9], [2.07, 6.0, 31.61], [0.24, 5.67, 31.45], [2.02, 14.27, 31.09], [3.88, 2.8, 31.58], [2.02, 2.73, 31.35], [0.39, 4.24, 30.23]], "largest_force_eV_per_A": 0.029}, "notes_on_the_results": {"warnings": ["BaTi₂O₅'s bare levels, and so the dipole, are those of its partly filled plane, and may be far from a real surface's. So may the line-up, where the crystals hardly bond."]}, "run_times": ["structure search with the learned potential PET-MAD and D3 (192 atoms): 1,429 s on 16 vCPUs (AMD EPYC).", "r²SCAN+rVV10 potentials and edges of a bulk crystal in our DFT code, 2 runs (4 to 24 atoms): 7 to 16 s each on 16 vCPUs (AMD EPYC, Intel Xeon).", "HSE06 band edges of a bulk crystal in our DFT code (4 atoms): 9 s on 16 vCPUs (AMD EPYC).", "HSE06 band edges of a bulk crystal in our DFT code (24 atoms): 11 s on 60 vCPUs (AMD EPYC).", "r²SCAN+rVV10 relaxation of a slab in our DFT code, 7 runs (72 to 192 atoms): 116 to 1,009 s each on 16 vCPUs (AMD EPYC, Intel Xeon).", "r²SCAN+rVV10 single point of a slab in our DFT code, 7 runs (72 to 192 atoms): 54 to 494 s each on 16 vCPUs (AMD EPYC, Intel Xeon)."]}